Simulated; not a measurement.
{"formula": "Ca2Ta2O7", "space_group": "Cmc2_1", "property": "Pockels effect", "method": {"name": "r²SCAN perturbation theory for χ⁽²⁾, the Raman tensors, the Born charges and the vibrations at Γ, in a clamped cell at 0 K and at low optical frequency", "program": "The DFT code, with our own scripts for combining those by Veithen, Gonze and Ghosez's formula", "known_error": "The error of these figures isn't known, since our tests against measurement counted no such run."}, "notes": ["The values leave out spin–orbit coupling.", "The remaining notes are on the crystal's structure and ground state.", "In a wide-gap oxide of Ti, V, Nb, Ta, Mo or W, the gap in r²SCAN is typically 0 to 15% below the measured edge of absorption, by our tests."], "caution": "Some of these results are doubtful; see the notes after them.", "structure": {"cell": {"a": 3.902, "b": 26.639, "c": 5.546}, "sites": [["Ca", "4a", 0, 0.0557, 0], ["Ca", "4a", 0, 0.2164, 0.4353], ["Ta", "4a", 0, 0.34, 0.4627], ["Ta", "4a", 0, 0.4458, 0.9771], ["O", "4a", 0, 0.0443, 0.4724], ["O", "4a", 0, 0.148, 0.9757], ["O", "4a", 0, 0.2864, 0.6836], ["O", "4a", 0, 0.2981, 0.194], ["O", "4a", 0, 0.3906, 0.766], ["O", "4a", 0, 0.4104, 0.2812], ["O", "4a", 0, 0.488, 0.6679]], "relaxed_in": "r²SCAN", "starting_structure": "a guess, made by putting other elements into another crystal's structure, and relaxing or resizing it with learned potentials"}, "values": {"largest_r_pm_per_V": null, "largest_n3r_pm_per_V": null, "largest_n3r_over_the_permittivity_along_the_field_pm_per_V": null}, "ground_state": {"method": "r²SCAN", "program": "dft", "energy_above_hull_meV_per_atom": 20, "magnetic_order": "none"}, "notes_on_the_results": {"notes": ["This run failed a check, so its figures are only in these notes, as calculated, and aren't given as values. The polar vibrations' springs are so weak, above all that of the one at 55 cm⁻¹, that an error of 0.06 eV/Å² in the force constants could change the result by more than a quarter. That vibration's kinetic energy is 54% O, 32% Ca and 14% Ta.", "The electrons' response keeps r²SCAN's own gap, which is about 3.6 eV on its k-mesh, though a mesh can miss the band edges. The cell is clamped, as above its acoustic resonances, so the part that a piezoelectric strain adds is left out.", "r in pm/V, with its electrons' and its ions' parts in brackets, and x, y and z along a, b and c: r₂₃ = −10.5 (−0.27, −10.3), r₃₃ = −5.06 (−0.35, −4.71), r₅₁ = −1.49 (−0.08, −1.42), r₄₂ = −1.24 (−0.26, −0.99), r₁₃ = −0.97 (−0.07, −0.90), and symmetry gives the rest.", "The largest coefficient for any polarisation of the light and direction of the field is 10.5 pm/V, for light polarised along b and a field along c. The clamped permittivity along that field is 146.", "Of that coefficient, taken as positive, the electrons give +0.27 pm/V and the ions +10.3. The ions' largest part comes from the vibration at 55 cm⁻¹ (+11.6 pm/V, with its kinetic energy 54% on O, 32% on Ca and 14% on Ta). An assumed error of 0.06 eV/Å² in the force constants could change the largest r by about 2.71 pm/V.", "The electrons' refractive index n at low frequency is 2.070 for light polarised along a, 2.005 along b and 2.051 along c. A field E changes the refractive index n by −n³rE/2.", "The product n³r reaches 84.9 pm/V, for about the same light and field as r.", "The ratio of n³r to the clamped permittivity along the field reaches 0.89 pm/V, for light polarised at θ = 62° from z and φ = 89° from x, and a field at θ = 70° from z and φ = 90° from x. There n is 2.014, the clamped permittivity is 37.4, and r is 4.09 pm/V, of which the electrons give +0.30 pm/V and the ions +3.80. The ions' largest part comes from the vibration at 55 cm⁻¹ (+3.31 pm/V, with its kinetic energy 54% on O, 32% on Ca and 14% on Ta). An assumed error of 0.06 eV/Å² in the force constants could change the r in the largest n³r over the permittivity by about 0.81 pm/V.", "The remaining notes are on the crystal's structure and ground state.", "The crystal lies 20 meV per atom above another structure of this formula, one built by analogy with a form of Ca₂Nb₂O₇, in space group P2_1."]}, "run_times": {"this_property": ["r²SCAN DFPT Raman tensors and χ⁽²⁾ with their ground state (22 atoms, 15 k-points, 300-point k-mesh for the density and further k-points of its own for the field's response): 3.9 min on 16 vCPUs (Intel Xeon).", "r²SCAN DFPT Γ-point phonons, permittivity and Born charges with their ground state (22 atoms, 40 k-points, further k-points of its own for the field's response): 75 s on 16 vCPUs (AMD EPYC).", "r²SCAN DFPT Γ-point phonons with their ground state (22 atoms, 160 k-points): 2.7 min on 16 vCPUs (AMD EPYC).", "Together these used 2.1 vCPU-hours."]}}